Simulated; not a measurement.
{"title": "Electromigration barriers: the divacancy in Al8Mo3", "crystal": {"formula": "Al8Mo3", "structure": "space group C2/m", "space group": "C2/m (12)", "r²SCAN conventional cell's edges in Å, and its angles": [9.175, 3.632, 10.029, 90.0, 100.899, 90.0]}, "method": "Plane-wave PAW DFT in our DFT code, in a periodic cell of 99 sites, at the perfect crystal's lattice at 0 K, with no spin–orbit coupling or zero-point energy. The learned potential PET-MAD proposed the starting structures, and gives none of the values. Structures and vibrations are r²SCAN's, without spin, with 0.25 eV of Gaussian smearing and k-points about 0.25 Å⁻¹ apart. Energies are single points on an interpolated mesh that is three times as fine, extrapolated from 0.15 eV of smearing to none, each with a search for lower electronic and magnetic states at 0.38 Å⁻¹. PBEsol and RPBE take those structures, scaled to their own volumes of the crystal. The smooth cutoff's middle is 450 eV in r²SCAN and 360 eV in the others. Each energy is corrected to zero pressure, by r²SCAN's stress and bulk modulus.", "lab_check": "This method missed its lab check. The main method differed from the measured values of 12 energies of vacancies' formation and migration by 12% on average; 5 elements' activation energies of self-diffusion by 3% on average; 5 elements' diffusion coefficients at high temperatures by a factor of 6.9 on average (all too low); 7 tracers' activation energies in compounds by 27% on average (5 too high); and 4 tracers' diffusion coefficients in compounds by a factor of 110 on average (all too low). Those are in Al, Co, Cu, Mo, MoSi2, Ni2Si, Ni3Al, NiAl, TiAl and W, and we found no firm value for Ru, Rh or Ir. Only the compounds' tracers were outside our limits. Compounds were taken as exactly stoichiometric, though a slight excess of one element can move their energies by more than these misses.", "our_tests": "In r²SCAN, in five or six crystals of high symmetry, cells of over twice the size moved 24 single defects' formation energies by 2% on average (0.13 eV at most), and 10 vacancies' barriers by 2% (0.08 eV). One of those cells' 9 searches for an interstitial missed its lowest form, by 0.2 eV. Denser k-points moved such energies by under 1% on average, and prefactors by up to threefold. A second search, on another potential, repeated 20 of 20 defects' barriers, and VASP's single points differed on 13 by under 1% on average (0.04 eV at most). A search can still miss a lower form or route. ", "about": "As this defect travels it carries 1 Al atom the other way and 1 Mo atom the other way. A migration barrier is the highest saddle of the lowest route found on which the defect advances without end, over the lowest form that has the same atoms, which needn't lie on that route. How much it carries depends on its number too, so the activation energy adds its formation energy, with atoms taken from or given to the bulk. That is an effective energy at 300 °C, with the chemical potentials that the bulk's single defects set at the exact composition. Rates are from classical harmonic transition-state theory, with the forms in equilibrium with each other, and are poor for barriers under about 0.15 eV. All methods use r²SCAN's vibrations of all the free atoms, in which any mode under 1.0 THz counts as that, but for a saddle's unstable one. Diffusion is that of a walk on the listed hops. A hop with no prefactor of its own takes that of r²SCAN's limiting one, and a form with no vibrations of its own takes the entropy of r²SCAN's lowest. The walk's count of parallel paths can be threefold off. The temperatures stand for a working chip, an accelerated test and the hottest step in making its wiring, at zero pressure. The current's force isn't calculated here. Since a and c aren't at right angles, a route along either counts for both, by its component, and some other direction in their plane may have a higher barrier. Lengths are in Å, volumes in Å³, charges in e and moments in μB. Bader charges are rough, and are left out where the program found their basins unstable.", "search": {"about": "The potential tried hops of near atoms of either element into an empty site, and of two in a chain where one alone fell back. The defect had to stay within about 5 Å across, with at most three further misplaced atoms or empty sites. It sought no saddle over 7 eV. r²SCAN screened the likely hops by single points, and refined the lowest routes by climbing-image elastic bands.", "on the potential": {"forms": 261, "elastic bands": 682}, "in r²SCAN": {"single points": 51, "relaxations": 15, "elastic bands": 18}}, "effective formation energy of its lowest form, eV": {"r²SCAN": 3.13, "PBEsol": 2.98, "RPBE": 2.81, "spread": "0.32 eV, or 11% of their mean size"}, "binding energy of form 1 against its parts far apart (Al vacancy and Mo vacancy), in eV, positive if bound": {"r²SCAN": 0.87, "PBEsol": 0.79, "RPBE": 0.69}, "supercell": [[0.0, 10.8969, 0.0], [7.2788, 0.0, 9.8477], [6.4837, -5.4485, -9.8477]], "perfect crystal, in r²SCAN": {"Al": {}, "Mo": {}}, "forms, with energies over each method's lowest": [{"form": 1, "energy, eV": {"r²SCAN": 0.0, "PBEsol": 0.0, "RPBE": 0.0}, "in r²SCAN": {"parts": [{"part": "Al vacancy", "site's multiplicity and symmetry": "4, m", "neighbours": {"Al": "2 at 2.39, 2 at 2.62, 2 at 2.65, 1 at 2.68, 1 at 2.88", "Mo": "2 at 2.84, 1 at 2.92"}, "neighbours in the perfect cell": {"Al": "2 at 2.65, 2 at 2.69, 1 at 2.77, 2 at 2.82, 1 at 2.92", "Mo": "1 at 2.72, 2 at 2.79, 1 at 2.81"}}, {"part": "Mo vacancy", "site's multiplicity and symmetry": "4, m", "neighbours": {"Al": "2 at 2.33, 2 at 2.68, 2 at 2.77, 3 at 2.90, 1 at 3.09"}, "neighbours in the perfect cell": {"Al": "2 at 2.54, 2 at 2.69, 1 at 2.72, 1 at 2.77, 2 at 2.78, 2 at 2.84, 1 at 2.97"}}], "the parts' distances from each other": [2.72], "structure": {"elements, in order": "Al71Mo26", "positions": [[6.5065, 7.2646, 0.8565], [3.9069, 7.2645, 1.7571], [9.7964, 1.8161, -1.7465], [7.6704, 1.8162, -7.0398], [6.104, 7.2646, 7.1192], [8.9742, 1.816, -4.4985], [4.9941, 7.2646, 4.4646], [7.2489, -1.7711, -0.8784], [6.54, 3.4414, 0.7177], [3.8955, 3.6272, 1.7662], [9.8837, -1.8196, -1.7742], [7.6726, -1.8136, -7.1121], [6.0893, 3.6358, 7.1166], [8.828, -1.8034, -4.4874], [4.9303, 3.6384, 4.5044], [11.8445, 0.0085, -0.8839], [11.0872, 5.4434, 0.8819], [8.4381, 5.4353, 1.7382], [7.9835, 5.4498, 8.0843], [5.7985, 5.3916, 2.6525], [3.4213, 5.4316, -2.691], [6.9407, 5.4426, 5.3247], [9.5035, 5.4551, 4.5078], [7.2488, 5.4032, -0.8785], [6.54, 0.1909, 0.7175], [3.8954, 0.0052, 1.7662], [9.884, 5.4518, -1.7741], [7.6727, 5.4459, -7.1122], [6.0891, -0.0035, 7.1167], [8.8279, 5.4358, -4.4873], [4.9303, -0.0062, 4.5044], [11.8382, -3.6323, -0.8815], [11.0974, 1.8162, 0.8764], [8.4941, 1.8163, 1.7154], [7.9522, 1.8161, 8.0885], [5.7784, 1.8161, 2.7077], [3.2816, 1.816, -2.6908], [6.9329, 1.8161, 5.3195], [9.5227, 1.8162, 4.504], [2.6646, 3.6473, -0.8757], [1.9186, 9.0678, 0.9048], [5.7687, 3.6248, -8.0779], [5.3936, 3.4351, -1.8421], [10.3502, 3.6379, 2.707], [7.9963, 3.5833, -2.6766], [4.2132, 3.682, -4.5325], [6.7949, 3.6542, -5.3069], [11.8445, 3.6238, -0.8839], [11.0872, -1.8113, 0.8819], [8.4387, -1.8033, 1.7385], [7.9835, 9.0794, 8.0845], [5.7987, 9.1375, 2.6523], [3.4211, -1.7993, -2.6908], [6.9406, 9.0866, 5.3244], [9.5034, -1.8228, 4.5076], [2.6644, -0.0151, -0.8756], [1.9186, 5.4613, 0.9047], [5.7687, 0.0076, -8.0779], [5.3934, 0.1968, -1.8421], [10.3504, -0.0055, 2.7069], [7.9961, 0.049, -2.6765], [4.2126, -0.0499, -4.5327], [6.7948, -0.0217, -5.3069], [2.6808, 7.2645, -0.8846], [1.9018, 1.8162, 0.8858], [5.7711, -3.6323, -8.0739], [5.3071, 7.2645, -1.7516], [10.3571, 7.2644, 2.7168], [7.9831, -3.6323, -2.7038], [4.2343, 7.2647, -4.4858], [6.8251, -3.6323, -5.3161], [0.0145, 7.2646, 0.0121], [7.6608, 7.2645, 3.3405], [-0.0089, 3.6381, 0.0114], [6.0928, -1.7971, -3.332], [7.672, 3.6139, 3.3458], [4.59, 5.4219, -0.024], [10.7061, 0.012, -3.359], [4.9723, 5.4382, -6.4751], [-0.0089, -0.0058, 0.0115], [6.093, 5.4294, -3.3321], [7.6722, 0.0184, 3.3453], [4.469, 1.8161, -0.0232], [10.6929, -3.6322, -3.3673], [4.9721, 1.8162, -6.4403], [9.2237, 3.6649, 0.0029], [8.7804, 3.6324, 6.4912], [3.0873, 9.078, 3.3705], [4.59, -1.7897, -0.0239], [10.7059, 3.6201, -3.359], [4.9722, -1.8059, -6.4752], [9.2234, -0.0326, 0.0031], [8.7799, -0.0002, 6.4911], [3.087, 5.4511, 3.3705], [9.1776, -3.6324, -0.0002], [8.7936, 7.2647, 6.4908], [3.0695, 1.8162, 3.374]]}}}, {"form": 2, "energy, eV": {"r²SCAN": 0.36, "PBEsol": 0.42, "RPBE": 0.36}, "in r²SCAN": {"parts": [{"part": "Al vacancy", "site's multiplicity and symmetry": "4, m"}, {"part": "Mo vacancy", "site's multiplicity and symmetry": "4, m"}], "the parts' distances from each other": [2.69]}}, {"form": 3, "energy, eV": {"r²SCAN": 0.44, "PBEsol": 0.5, "RPBE": 0.4}, "in r²SCAN": {"parts": [{"part": "Al vacancy", "site's multiplicity and symmetry": "4, m"}, {"part": "Mo vacancy", "site's multiplicity and symmetry": "4, m"}], "the parts' distances from each other": [2.54]}}, {"form": 4, "energy, eV": {"r²SCAN": 0.46, "PBEsol": 0.49, "RPBE": 0.4}, "in r²SCAN": {"parts": [{"part": "Al vacancy", "site's multiplicity and symmetry": "4, m"}, {"part": "Mo vacancy", "site's multiplicity and symmetry": "4, m"}], "the parts' distances from each other": [5.07]}}, {"form": 5, "energy, eV": {"r²SCAN": 0.57, "PBEsol": 0.46, "RPBE": 0.42}, "in r²SCAN": {"parts": [{"part": "Al vacancy", "site's multiplicity and symmetry": "4, m"}, {"part": "Mo vacancy", "site's multiplicity and symmetry": "2, 2/m"}], "the parts' distances from each other": [2.79]}}, {"form": 6, "energy, eV": {"r²SCAN": 0.73, "PBEsol": 0.69, "RPBE": 0.65}, "in r²SCAN": {"parts": [{"part": "Al vacancy", "site's multiplicity and symmetry": "4, m"}, {"part": "Mo vacancy", "site's multiplicity and symmetry": "4, m"}], "the parts' distances from each other": [4.54]}}, {"form": 7, "energy, eV": {"r²SCAN": 0.79, "PBEsol": 0.79, "RPBE": 0.67}, "in r²SCAN": {"parts": [{"part": "Al vacancy", "site's multiplicity and symmetry": "4, m"}, {"part": "Mo vacancy", "site's multiplicity and symmetry": "2, 2/m"}], "the parts' distances from each other": [2.63]}}, {"form": 8, "energy, eV": {"r²SCAN": 1.01, "PBEsol": 0.89, "RPBE": 0.83}, "in r²SCAN": {"parts": [{"part": "Al vacancy", "site's multiplicity and symmetry": "4, m"}, {"part": "Mo vacancy", "site's multiplicity and symmetry": "2, 2/m"}], "the parts' distances from each other": [4.59]}}, {"form": 9, "energy, eV": {"r²SCAN": 1.38, "PBEsol": 1.42, "RPBE": 1.27}, "in r²SCAN": {"parts": [{"part": "Al vacancy", "site's multiplicity and symmetry": "4, m"}, {"part": "Al vacancy", "site's multiplicity and symmetry": "4, m"}, {"part": "Al on Mo's site", "site's multiplicity and symmetry": "4, m"}], "the parts' distances from each other, from an antisite's lattice site": [3.63, 2.54, 2.54]}}, {"form": 10, "energy, eV": {"r²SCAN": 1.73, "PBEsol": 1.71, "RPBE": 1.56}, "in r²SCAN": {"parts": [{"part": "Al vacancy", "site's multiplicity and symmetry": "4, m"}, {"part": "Al vacancy", "site's multiplicity and symmetry": "4, m"}, {"part": "Al on Mo's site", "site's multiplicity and symmetry": "4, m"}], "the parts' distances from each other, from an antisite's lattice site": [5.78, 5.07, 2.69]}}, {"form": 11, "energy, eV": {"r²SCAN": 3.1, "PBEsol": 2.95, "RPBE": 2.81}, "in r²SCAN": {"parts": [{"part": "Mo vacancy", "site's multiplicity and symmetry": "4, m"}, {"part": "Mo vacancy", "site's multiplicity and symmetry": "4, m"}, {"part": "Mo on Al's site", "site's multiplicity and symmetry": "4, m", "moment": 0.98}], "the parts' distances from each other, from an antisite's lattice site": [3.63, 2.54, 2.54]}}], "hops, with energies likewise": [{"hop": 1, "from form": 6, "to form": 2, "moves": ["Al goes 2.19 Å, from Al's site to Al's site"], "saddle, eV": {"r²SCAN": 1.01, "PBEsol": 0.98, "RPBE": 0.91}}, {"hop": 2, "from form": 8, "to form": 5, "moves": ["Al goes 2.08 Å, from Al's site to Al's site"], "saddle, eV": {"r²SCAN": 1.31, "PBEsol": 1.12, "RPBE": 1.05}}, {"hop": 3, "from form": 5, "to form": 7, "moves": ["Al goes 2.53 Å, from Al's site to Al's site"], "saddle, eV": {"r²SCAN": 1.54, "PBEsol": 1.32, "RPBE": 1.25}}, {"hop": 4, "from form": 3, "to form": 9, "moves": ["Al goes 2.36 Å, from Al's site to Mo's site"], "saddle, eV": {"r²SCAN": 1.53, "PBEsol": 1.51, "RPBE": 1.36}}, {"hop": 5, "from form": 3, "to form": 6, "moves": ["Al goes 2.68 Å, from Al's site to Al's site"], "saddle, eV": {"r²SCAN": 1.71, "PBEsol": 1.65, "RPBE": 1.53}}, {"hop": 6, "from form": 7, "to form": 8, "moves": ["Al goes 2.65 Å, from Al's site to Al's site"], "saddle, eV": {"r²SCAN": 1.97, "PBEsol": 1.82, "RPBE": 1.69}}, {"hop": 7, "from form": 4, "to form": 10, "moves": ["Al goes 2.76 Å, from Al's site to Mo's site"], "saddle, eV": {"r²SCAN": 2.17, "PBEsol": 2.05, "RPBE": 1.88}}, {"hop": 8, "from form": 2, "to form": 4, "moves": ["Al goes 2.87 Å along about ⟨102⟩, from Al's site to Al's site", "Al goes 2.77 Å, from Al's site to Al's site"], "saddle, eV": {"r²SCAN": 2.75, "PBEsol": 2.62, "RPBE": 2.43}}, {"hop": 9, "from form": 3, "to form": 11, "moves": ["Mo goes 2.45 Å, from Mo's site to Al's site"], "saddle, eV": {"r²SCAN": 3.26, "PBEsol": 3.12, "RPBE": 2.93}, "r²SCAN Vineyard prefactor from form 1, THz": 52.0}, {"hop": 10, "from form": 3, "to form": 7, "moves": ["Mo goes 3.81 Å, from Mo's site to Mo's site"], "saddle, eV": {"r²SCAN": 3.29, "PBEsol": 3.11, "RPBE": 2.9}}, {"hop": 11, "from form": 4, "to form": 3, "moves": ["Mo goes 3.2 Å along about ⟨102⟩, from Mo's site to Mo's site"], "saddle, eV": {"r²SCAN": 3.78, "PBEsol": 3.77, "RPBE": 3.46}, "r²SCAN Vineyard prefactor from form 1, THz": 28.0}], "directions": {"along a": {"note": "In r²SCAN the lowest routes run no nearer than 79° to this direction, and count by their component. To go straight that way takes a higher hop.", "the hops in one period of r²SCAN's route, each in some orientation and sense": [11, 10, 3, 2, 6, 10, 5, 1, 8], "limiting hop": {"r²SCAN": 11, "PBEsol": 11, "RPBE": 11}, "migration barrier, eV": {"r²SCAN": 3.78, "PBEsol": 3.77, "RPBE": 3.46, "spread": "0.33 eV, or 9% of their mean size"}, "form 1 isn't on this route, whose barrier from its own lowest form is, in eV": {"r²SCAN": 3.42, "PBEsol": 3.35, "RPBE": 3.09}, "activation energy, with its formation, eV": {"r²SCAN": 6.91, "PBEsol": 6.74, "RPBE": 6.26, "spread": "0.65 eV, or 10% of their mean size"}, "r²SCAN migration volume": 5.5, "rates": {"r²SCAN unstable mode, i THz": 3.2, "r²SCAN Vineyard prefactor from form 1, in the fixed cell, THz": 28.0, "prefactor with thermal expansion, as used, THz": 150.0, "log10 of the passages over one such saddle each way, per second, over the number of defects in the lowest form": {"100 °C": {"r²SCAN": -36.9, "PBEsol": -36.7, "RPBE": -32.5, "spread": 4.4}, "300 °C": {"r²SCAN": -19.1, "PBEsol": -18.9, "RPBE": -16.2, "spread": 2.9}, "400 °C": {"r²SCAN": -14.1, "PBEsol": -14.0, "RPBE": -11.7, "spread": 2.4}}}, "log10 of the defect's own diffusion coefficient at 300 °C, in cm²/s": {"r²SCAN": -34.2, "PBEsol": -34.1, "RPBE": -31.3}, "limiting saddle, in r²SCAN": {"moving atoms": [{"element": "Mo", "off the straight line": 0.12, "neighbours": {"Al": "1 at 2.53, 1 at 2.55, 1 at 2.61, 1 at 2.64, 2 at 2.98"}, "moment": 1.11}], "structure": {"elements, in order": "Al71Mo26", "positions": [[7.2937, 1.8003, -0.9002], [6.3867, 7.2503, 0.8868], [9.9566, 1.5922, -1.9149], [7.7312, 1.8169, -7.0664], [6.1072, 7.2512, 7.1314], [8.7039, 2.0662, -4.5006], [5.0103, 7.4985, 4.49], [7.2816, -1.7996, -0.9074], [6.4581, 3.6477, 0.9165], [3.8281, 3.8724, 1.9277], [9.9386, -1.5682, -1.9475], [7.6873, -1.8071, -7.1025], [6.1025, 3.6587, 7.1123], [8.5971, -2.1347, -4.473], [5.144, 3.3721, 4.4542], [11.8959, 0.0089, -0.8056], [11.0946, 5.4518, 0.8707], [8.4453, 5.4548, 1.7242], [7.9646, 5.4513, 8.0777], [5.6886, 5.5204, 2.7859], [3.3866, 5.4404, -2.7147], [6.962, 5.4533, 5.2417], [9.5242, 5.4479, 4.4807], [7.242, 5.434, -0.8378], [6.5041, -0.0101, 0.8432], [3.858, -0.0243, 1.7442], [9.9047, 5.4572, -1.74], [7.6832, 5.4534, -7.1609], [6.0987, -0.0027, 7.1678], [8.8035, 5.4592, -4.5112], [4.9481, 0.002, 4.498], [11.832, -3.5865, -0.8854], [11.1007, 1.8055, 0.9091], [8.4735, 1.8131, 1.7426], [8.0003, 1.8255, 8.104], [5.7891, 1.7578, 2.6125], [3.3903, 1.8207, -2.7199], [6.9968, 1.738, 5.3404], [9.527, 1.8145, 4.4956], [2.6811, 3.6341, -0.884], [2.0104, 8.9995, 0.9326], [5.798, 3.6252, -8.0748], [5.2928, 3.6223, -1.7399], [10.3624, 3.63, 2.7155], [7.9875, 3.6722, -2.632], [4.2365, 3.6349, -4.5035], [6.7901, 3.7079, -5.3274], [11.8447, 3.6001, -0.8676], [11.0861, -1.8005, 0.8958], [8.4427, -1.8256, 1.7271], [8.0177, 9.0614, 8.1233], [5.7289, 9.0977, 2.6183], [3.3968, -1.8227, -2.7063], [6.965, 9.1308, 5.3372], [9.5088, -1.8174, 4.5028], [2.6716, -0.0039, -0.8543], [1.9879, 5.4848, 0.8491], [5.8615, 0.002, -8.037], [5.2877, 0.0068, -1.745], [10.3762, -0.0078, 2.7282], [7.9544, 0.0015, -2.8722], [4.2191, -0.0063, -4.4859], [6.7835, -0.006, -5.2806], [2.7263, 7.2531, -0.8742], [1.9451, 1.8547, 0.8947], [5.77, -3.6238, -8.0948], [5.2884, 7.2554, -1.7179], [10.3504, 7.2733, 2.7121], [7.9637, -3.696, -2.6002], [4.2124, 7.2602, -4.4978], [6.7382, -3.7194, -5.3377], [6.0823, 1.8342, -3.3493], [7.6481, 7.2825, 3.3308], [0.0092, 3.6337, 0.0105], [6.0676, -1.8504, -3.3477], [7.6876, 3.6095, 3.339], [4.5997, 5.3899, -0.0618], [13.807, 1.8069, 0.0433], [4.962, 5.453, -6.4997], [0.0031, 0.0027, 0.0102], [6.0754, 5.4426, -3.3397], [7.6834, -0.0095, 3.3368], [4.5761, 1.8327, 0.0294], [10.6717, -3.585, -3.3684], [5.0038, 1.8054, -6.4621], [9.2002, 3.6038, -0.0233], [8.753, 3.6418, 6.4641], [3.065, 9.1233, 3.418], [4.5931, -1.7921, -0.0264], [10.6865, 3.6201, -3.3272], [4.9987, -1.8089, -6.4701], [9.1854, 0.0008, 0.0131], [8.7871, -0.0037, 6.5031], [3.5473, 5.3272, 4.8484], [9.1922, -3.602, -0.035], [8.7557, 7.2527, 6.4669], [3.0966, 1.8493, 3.3681]]}}}, "along b": {"the hops in one period of r²SCAN's route, each in some orientation and sense": [9, 9, 4, 4], "limiting hop": {"r²SCAN": 9, "PBEsol": 9, "RPBE": 9}, "migration barrier, eV": {"r²SCAN": 3.26, "PBEsol": 3.12, "RPBE": 2.93, "spread": "0.33 eV, or 11% of their mean size"}, "form 1 isn't on this route, whose barrier from its own lowest form is, in eV": {"r²SCAN": 2.81, "PBEsol": 2.62, "RPBE": 2.52}, "activation energy, with its formation, eV": {"r²SCAN": 6.39, "PBEsol": 6.1, "RPBE": 5.74, "spread": "0.65 eV, or 11% of their mean size"}, "r²SCAN migration volume": 4.0, "rates": {"r²SCAN unstable mode, i THz": 1.5, "r²SCAN Vineyard prefactor from form 1, in the fixed cell, THz": 52.0, "prefactor with thermal expansion, as used, THz": 180.0, "log10 of the passages over one such saddle each way, per second, over the number of defects in the lowest form": {"100 °C": {"r²SCAN": -29.7, "PBEsol": -27.9, "RPBE": -25.3, "spread": 4.4}, "300 °C": {"r²SCAN": -14.4, "PBEsol": -13.2, "RPBE": -11.5, "spread": 2.9}, "400 °C": {"r²SCAN": -10.1, "PBEsol": -9.1, "RPBE": -7.7, "spread": 2.4}}}, "log10 of the defect's own diffusion coefficient at 300 °C, in cm²/s": {"r²SCAN": -29.6, "PBEsol": -28.4, "RPBE": -26.7}, "limiting saddle, in r²SCAN": {"moving atoms": [{"element": "Mo", "off the straight line": 0.15, "neighbours": {"Al": "1 at 2.54, 1 at 2.58, 1 at 2.62, 1 at 2.67, 1 at 2.82, 1 at 2.91, 1 at 3.12", "Mo": "1 at 3.10"}, "moment": 0.83}], "structure": {"elements, in order": "Al71Mo26", "positions": [[7.2604, 1.8094, -0.9129], [6.3805, 7.2176, 0.8732], [9.8909, 1.8166, -1.7816], [7.6132, 1.8423, -7.0626], [6.1437, 7.28, 7.1607], [8.95, 1.8707, -4.6557], [5.1128, 7.3302, 4.6455], [7.2524, -1.8087, -0.8991], [6.4655, 3.6275, 0.8634], [3.809, 3.8888, 1.9893], [9.8801, -1.801, -1.7901], [7.6624, -1.8279, -7.1261], [6.1136, 3.6235, 7.1378], [8.8497, -1.9052, -4.5137], [4.97, 3.5518, 4.5277], [11.8456, 0.002, -0.8941], [11.0861, 5.4444, 0.885], [8.4566, 5.4515, 1.7409], [8.0308, 5.4562, 8.1014], [5.8809, 5.4063, 2.763], [3.4125, 5.4473, -2.7166], [6.9677, 5.4229, 5.3593], [9.5202, 5.4594, 4.4984], [7.251, 5.424, -0.8962], [6.4516, -0.0103, 0.8808], [3.8193, -0.1381, 1.8605], [9.8825, 5.4466, -1.7533], [7.6652, 5.4298, -7.1391], [6.12, 0.018, 7.168], [8.8684, 5.4753, -4.5203], [4.9636, 0.038, 4.5236], [11.8523, -3.6223, -0.872], [11.0752, 1.8164, 0.877], [8.4332, 1.8012, 1.7457], [8.0209, 1.8241, 8.1206], [5.7164, 1.8152, 2.6629], [3.3936, 1.8179, -2.6977], [6.9595, 1.801, 5.3314], [9.4972, 1.8105, 4.4886], [2.6967, 3.658, -0.847], [1.9933, 8.9704, 0.9058], [5.8123, 3.6326, -8.0716], [5.2916, 3.6195, -1.7572], [10.336, 3.6308, 2.7085], [8.0086, 3.6247, -2.8075], [4.1745, 3.6268, -4.5031], [6.6651, 3.6763, -5.3116], [11.841, 3.637, -0.8834], [11.0809, -1.8086, 0.8807], [8.4108, -1.8313, 1.7205], [8.0303, 9.0825, 8.103], [5.6934, 8.9912, 2.6455], [3.4085, -1.8191, -2.7232], [6.9512, 9.1365, 5.3475], [9.5018, -1.8279, 4.4961], [2.6844, -0.0141, -0.8435], [1.9602, 5.5545, 0.877], [5.7782, 0.0141, -8.0907], [5.2894, 0.009, -1.755], [10.3275, -0.0103, 2.7087], [8.0053, 0.0249, -2.8303], [4.1701, 0.0076, -4.4997], [6.6543, 0.0006, -5.3103], [2.7264, 7.2629, -0.8997], [1.9561, 1.8266, 0.906], [5.7806, -3.636, -8.0816], [5.3061, 7.2605, -1.7565], [10.3463, 7.2717, 2.712], [7.9782, -3.649, -2.703], [4.2408, 7.267, -4.5165], [6.8323, -3.6654, -5.3355], [-0.0077, 7.2718, -0.0156], [6.0974, 1.8224, -3.391], [7.6483, 7.269, 3.3442], [0.007, 3.6525, 0.0211], [6.1052, -1.8089, -3.3747], [7.665, 3.6176, 3.3479], [4.5939, 5.4243, -0.0609], [10.7032, 0.0225, -3.4392], [4.9434, 5.4458, -6.4968], [0.0016, -0.0049, 0.0061], [6.092, 5.4439, -3.3707], [7.6314, -0.0215, 3.3334], [4.565, 1.814, 0.0427], [10.6957, -3.6297, -3.3603], [4.942, 1.8138, -6.4946], [9.1707, 3.6199, -0.0056], [8.7872, 3.6319, 6.4867], [4.5816, -1.8189, -0.0107], [10.7299, 3.6577, -3.3401], [4.9748, -1.7984, -6.4995], [9.1704, -0.0019, -0.0253], [8.796, 0.0053, 6.4946], [3.6552, 6.6307, 2.6315], [9.1857, -3.6269, -0.0206], [8.7979, 7.2697, 6.4807], [3.0682, 1.7921, 3.343]]}}}, "along c": {"the hops in one period of r²SCAN's route, each in some orientation and sense": [11, 10, 3, 2, 6, 10, 5, 1, 8], "limiting hop": {"r²SCAN": 11, "PBEsol": 11, "RPBE": 11}, "energies and rates": "the same as along a", "log10 of the defect's own diffusion coefficient at 300 °C, in cm²/s": {"r²SCAN": -32.8, "PBEsol": -32.6, "RPBE": -29.9}}}, "for reference, copper's vacancy, calculated alike": {"migration barrier, eV": {"r²SCAN": 0.81, "PBEsol": 0.82, "RPBE": 0.69}, "activation energy, with its formation, eV": {"r²SCAN": 1.96, "PBEsol": 2.07, "RPBE": 1.68}}, "doubts": ["Some of these results are doubtful; see the notes after them."], "notes_on_the_results": {"doubts": ["The potential's search left paths untried or unsettled that might be lower.", "The search found other magnetic states, lower by up to 0.09 eV in r²SCAN and 0.04 eV in RPBE. Their energies are used, but their structures weren't relaxed again. r²SCAN tends to overstate metals' magnetism."]}, "run_times": ["r²SCAN relaxation of the crystal, and its stresses in each functional, in our DFT code (11 atoms): 208 s on 16 vCPUs (AMD EPYC).", "r²SCAN relaxation in our DFT code (99 atoms): 7 s on one H200.", "r²SCAN single point, with a search for lower electronic states, in our DFT code (99 atoms): 14 s on one H200.", "PBEsol single point, with a search for lower electronic states, in our DFT code (99 atoms): 11 s on one H200.", "RPBE single point, with a search for lower electronic states, in our DFT code (99 atoms): 12 s on one H200.", "r²SCAN vibrations in our DFT code, 2 runs (99 atoms): 23 to 25 s each on one H200.", "search for forms and paths on a learned potential (97 atoms): 5,880 s on 16 vCPUs (AMD EPYC).", "r²SCAN single points on proposed structures in our DFT code, 9 runs (97 atoms): 11 to 17 s each on one H100.", "r²SCAN relaxation in our DFT code, 15 runs (97 atoms): 9 to 15 s each on one H100.", "r²SCAN climbing-image elastic band in our DFT code, 18 runs (97 atoms): 18 to 48 s each on one H100.", "r²SCAN single point, with a search for lower electronic states, in our DFT code, 22 runs (97 atoms): 18 to 36 s each on one H100.", "PBEsol single point, with a search for lower electronic states, in our DFT code, 22 runs (97 atoms): 13 to 25 s each on one H100.", "RPBE single point, with a search for lower electronic states, in our DFT code, 22 runs (97 atoms): 12 to 25 s each on one H100.", "r²SCAN vibrations, for some of the atoms, in our DFT code, 18 runs (97 atoms): 75 to 95 s each on one H100."]}